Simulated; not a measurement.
{"film": "amorphous InGaZnO₄", "defect": "a doubly ionised oxygen vacancy", "series": "Oxygen vacancies in whole cells of amorphous In–Ga–Zn oxides, from film to film", "method": "Plane-wave PAW DFT in our DFT code, at the one k-point (¼, ¼, ¼) and at the film's own fixed lattice. r²SCAN found the structures, with the middle of a smooth cutoff at 330 eV in the searches and then at 540 eV. HSE06, DD-PBE0 and HISS are single points at those structures, at 510 eV. DD-PBE0 has 1/ε∞ = 0.276 of exact exchange, by the film's calculated ε∞, and HISS is a double range-separated hybrid. An even number of electrons was relaxed without spin, and then tested for a lower magnetic state in r²SCAN, but not in the hybrids. \"HSE06, relaxed\" has each structure converged again in HSE06. The search alone was at the k-point (½, ½, ½). A site is named by the metals about its O in the perfect film. A vacancy's site is the O's place that is left over when all O are matched to those by the least movement. The vacancy was relaxed at every O, and again with each near O halfway into it. Further starts came from a learned potential, which relaxed nine hard shakes at every O, and annealed the 16 lowest sites for 16 ps at up to 900 K. The neutral vacancy was relaxed at every O and about the lowest ionised forms, with metals drawn together, but had no anneal of its own, which may raise the level. A neutral form counts only if it keeps its electrons, though one that gives them to the conduction band may lie lower. A minimum or a hop wasn't kept if its atoms that move over 0.5 Å (16 or more, for a neutral form) form a chain across the cell, and so join their own images. A glass can relax for good when it's disturbed. So at low or limiting minima the defect was undone and the film relaxed, and any gain of over 0.05 eV was added back there, and at each minimum that is nearer to that film than to the first. That test can miss a gain, so a low site may still owe some of its depth to one. It can also find a gain that a form hadn't taken, which puts that form too high. A vacancy's O was put back in its own place and in other holes, 24 of them for the lowest sites. Hops between those minima were then tried in rounds, the likeliest to carry the flow first, by nudged elastic bands, and each saddle was converged and relaxed down both sides. It gets the lesser of their gains, and lies no lower than either. A converged elastic band also joins its own ends, at its top, and a low one that failed to was run longer, with twice the images. A band can step over a narrow saddle or a gain, or pass through a minimum or a hop that spans the cell, and so may join its ends too low. A minimum's chain across the cell was counted from the first film. But once the search had ended, up to two refused minima of charge +2 were tested further, if they lay over 0.05 eV under the lowest and had no chain as counted from a film that had relaxed for good. Each was kept if it stayed that low after more tests for a gain, and also after allowing for its change against plain vacancies in a cell four times as large. A gain that those tests found was also added back at any kept minimum that is nearer to its film than to every earlier one. The long-range barrier is the top of the lowest way that was found from a site to its own periodic image, over the cell's lowest site, without the zero-point energy. The diffusivity D is that of one defect in equilibrium on the whole periodic network, as the mean of three axes. The search aims at the lowest way in any direction, so D is often that of one channel, which repeats from cell to cell. Rates are from harmonic transition-state theory with quantum modes and no thermal expansion, times Skodje and Truhlar's tunnelling factor for a parabolic barrier. A prefactor is one saddle's rate divided by exp(−barrier/kT), so it includes the zero-point energy, which the barrier leaves out. Every method's rate has r²SCAN's prefactor, in which any other mode within 15 cm⁻¹ of zero counts as 15. The modes are the whole cell's, at the search's settings. A site's share of the time includes its vibrations' free energy, and a rate from the lowest site counts only for that site's share. Only the sites and saddles that matter most were converged at 540 eV, and have their own hybrids and modes. The rest keep the search's energies, moved as those moved on average, though a hybrid can reorder them by a few tenths of an eV. A linear fit of ours, of the hybrids' energies to interatomic distances, then picked any further minima of charge +2 that a hybrid might put under the lowest, and up to three of those were converged too. One was passed over if it lay in another relaxed film, or if its own or a neighbour's undoing showed a gain in r²SCAN, or by that fit one of over half its depth in a hybrid. No value is the fit's. It also picked saddles to converge, where their assumed heights made a hybrid's way across seem too low or too high. A step's free energy is never taken as lower than that of either end. Where unconverged minima more than halved D in that way, the weightiest were converged too. A missed hop would make D too low, and a missed deeper site too high. A real film also has rarer and deeper sites than one cell, and other defects that trap, so fewer defects should move more slowly there. A formation energy has the Fermi level at the same method's conduction edge, with the atoms at rest, counts O from ½O₂ and H from ½H₂, and has Kumagai and Oba's correction for a charge's images, as the mean over the cell's converged structures at that charge. The level is the Fermi level at which the lowest forms that were found at the two charges tie, wherever they lie in the cell. It's counted from that edge, so one in the gap is negative. D is the vacancy's, as the net flow of O that it carries, and not a tracer's. D at the edge is for the Fermi level at the conduction edge, if the ionised vacancy freely becomes the cell's lowest neutral one, which is assumed not to move. That one's hops would raise it, and a lower neutral form would lower it. It leaves out the charge +1, and the change in vibrations between those two. In, Ga and Zn count as bonded to O within 2.65, 2.35 and 2.5 Å, and to H within 2.45, 2.2 and 2.25. A bond to O is broken or made if it passes that by 0.15 Å on both sides.", "film's_making": "The film is modelled by 8 cubic, periodic and stoichiometric cells of 168 atoms, with no surface and no hydrogen of their own. A learned potential cooled each from a melt, at 10 K/ps from 1,900 to 700 K, at no pressure. r²SCAN relaxed the cells to zero pressure, though a cube keeps a shear stress of about 1 GPa, and aged them: it put a vacancy (neutral, and +2) or a proton at each O, or a hydride beside each metal atom, relaxed, undid that and relaxed again, and kept any form that was over 0.04 eV lower with no O–O or metal–metal bond. A wider search can still find lower ones. A sputtered or ALD film isn't made so, and its structure may differ.", "known_errors": "An ionised vacancy's change fills much of so small a cell, so one cell's figures are rough. In six cells of different compositions, r²SCAN's search went on with more starts at every O, about 65% more hops and a longer anneal at 1,000 K. That found a lower way across in three, by 0.10 to 0.32 eV, and moved the barrier by 0.13 eV (root mean square; 9%) and D at 300 °C by 0.9 of a decade. In 12 cells the lowest site and the two weightiest saddles were converged again in a cell eight times as large, in r²SCAN at the lower cutoff and with no new search. The heights of 19 saddles moved by 0.27 eV (root mean square; 19% of the mean barrier), and by up to 0.8, while 5 didn't converge. None of those cells was of lowered density. A minimum that is nearer to several relaxed films than to the first takes the greatest of their gains, which may be too much. At the search's own sites every method takes r²SCAN's gain, which the lowest has in about a third of the cells. Some of a site's depth in a hybrid may be a gain of the film's that r²SCAN lacks. The remaining tests were of single hops in such films. At the full cutoff and with opposite finite differences, 12 hops' r²SCAN prefactors moved by 0.08 of a decade (root mean square; 20%), but the harmonic approximation itself wasn't tested. At the same structures, 31 r²SCAN barriers differed in VASP by 0.05 eV (root mean square; 6%). Against the RPA at the same structures, 36 barriers of defects with H were on average 12% lower in r²SCAN, and 7 to 8% in HSE06 and DD-PBE0, while HISS's scattered by 12%. For 24 of bare vacancies, the root mean square difference was 5% in HSE06 and DD-PBE0, 10% in r²SCAN and 14% in HISS.", "lab_check": "We found no measured barrier or rate that is known to be this defect's, so these values are unchecked. Models of films' anneals and transistors' drift that were built on like calculations have missed their tests against measurements.", "cell": {"name": "cell 8", "atoms": "In24 Ga24 Zn24 O96", "side_Å": 12.92, "film's_density_g/cm³": 5.84, "defects_per_cm³": "5e+20"}, "search": "718 relaxations and 630 tried hops gave 560 minima and 349 saddles that were kept. Of those, 7 sites and 13 tops were converged at 540 eV and kept, which in r²SCAN at 300 °C have 96% of the defect's time and 77% of the resistance. The main ones are given.", "lowest_way_across_in_r²SCAN": {"steps": 20, "sites": "O 73 (GaZn3), O 124 (InGa2), O 119 (InGa2), O 115 (In3Zn), O 83 (InGaZn), O 101 (GaZn2), O 118 (In2Ga2), O 156 (In2Ga2), O 75 (In2Zn2), O 73 (GaZn3)"}, "limiting_steps": [{"step": "the film rearranges about the defect", "top": "a saddle", "sites": ["InGaZn2", "GaZn3"], "O_moves_Å": 1.0, "film's_change": {"furthest_move": "O by 1.00 Å", "move_over_0.5_Å": "2 O and 1 Zn", "bonds_broken": "1 Ga–O and 1 Zn–O", "bonds_made": "1 In–O"}, "moving_O's_metals": "Zn at 1.94 Å (4 O), In at 2.05 Å (5 O), Zn at 2.32 Å (5 O)", "imaginary_wavenumber_cm⁻¹": 154, "over_the_lowest_site_eV": {"HISS": 1.89}, "prefactor_from_r²SCAN's_lowest_site_THz": {"100 °C": 1400.0, "200 °C": 1300.0, "300 °C": 1200.0, "400 °C": 1200.0}, "share_of_the_network's_resistance_in_r²SCAN": {"100 °C": "37%", "400 °C": "21%"}, "sets_the_barrier_in": ["r²SCAN", "HSE06", "DD-PBE0", "HISS", "HSE06, relaxed"]}, {"step": "O moves into the vacancy", "top": "a saddle", "sites": ["GaZn3", "InGa2"], "O_moves_Å": 1.65, "film's_change": {"furthest_move": "O by 1.65 Å", "move_over_0.5_Å": "2 O", "bonds_broken": "1 In–O", "bonds_made": "2 Zn–O"}, "moving_O's_metals": "Ga at 1.85 Å (4 O), Zn at 1.91 Å (4 O), Zn at 2.08 Å (4 O)", "imaginary_wavenumber_cm⁻¹": 94, "over_the_lowest_site_eV": {"r²SCAN": 1.23, "HSE06": 1.37, "HISS": 1.68, "HSE06, relaxed": 1.4}, "prefactor_from_r²SCAN's_lowest_site_THz": {"100 °C": 5.2, "200 °C": 5.3, "300 °C": 5.4, "400 °C": 5.4}, "share_of_the_network's_resistance_in_r²SCAN": {"100 °C": "22%", "400 °C": "16%"}}, {"step": "O moves into the vacancy", "top": "a saddle", "sites": ["InGa2", "InGa2"], "O_moves_Å": 1.81, "film's_change": {"furthest_move": "O by 1.81 Å", "move_over_0.5_Å": "1 O and 1 Ga", "bonds_broken": "1 In–O and 1 Zn–O", "bonds_made": "1 Ga–O"}, "moving_O's_metals": "Ga at 1.81 Å (4 O), In at 2.04 Å (5 O)", "over_the_lowest_site_eV": {"r²SCAN": 1.29, "HSE06": 1.37, "DD-PBE0": 1.4, "HISS": 1.65}, "share_of_the_network's_resistance_in_r²SCAN": {"100 °C": "19%", "400 °C": "8%"}}], "its_range_across_methods": {"eV": 0.48, "percent_of_their_mean": 30}, "that_barrier_plus_the_lowest_site's_formation_energy_eV": {"r²SCAN": 3.45, "HSE06": 3.66, "DD-PBE0": 4.52, "HISS": 4.71, "HSE06, relaxed": 3.7}, "level_(+2/0)_between_the_lowest_forms,_from_the_conduction_edge_eV": {"r²SCAN": 0.34, "HSE06": 0.1, "DD-PBE0": -0.3, "HISS": -0.24, "HSE06, relaxed": 0.07}, "notes": ["The defect was undone at 62 minima of charge +2, and gains of up to 1.05 eV were added back at 132 of all 560.", "At 1 of these sites and saddles the modes failed, or didn't suit a minimum or a saddle, so the others' stand in.", "The closing checks raised the way's top by 0.10 eV in r²SCAN, and no other way was tried after that."], "run_times": ["rough r²SCAN relaxations of a search, in our DFT code (168 atoms): 31 s on 4 vCPUs (AMD EPYC).", "rough r²SCAN searches for saddles, from guesses or nudged elastic bands, with their descents, in our DFT code, 199 runs (167 atoms): 32 to 201 s each on one H200.", "rough r²SCAN searches for saddles, from guesses or nudged elastic bands, with their descents, in our DFT code, 11 runs (167 atoms): 55 to 139 s each on one H100.", "rough r²SCAN relaxations of a search, in our DFT code, 258 runs (168 atoms): 8 to 54 s each on one H200.", "rough r²SCAN relaxations of a search, in our DFT code, 8 runs (168 atoms): 12 to 34 s each on one H100.", "rough r²SCAN nudged elastic bands with twice the images, and their saddles and descents, in our DFT code, 2 runs (167 atoms): 43 to 45 s each on one H200.", "r²SCAN relaxation and single point, in our DFT code, 7 runs (167 atoms): 12 to 21 s each on one H200.", "single points in HSE06, DD-PBE0, HISS, with the search for lower states, in our DFT code, 19 runs (167 atoms): 37 to 83 s each on one H200.", "HSE06 relaxation and single point, in our DFT code, 7 runs (167 atoms): 22 to 30 s each on one H200.", "the whole cell's rough r²SCAN force constants, by finite differences, in our DFT code, 19 runs (167 atoms): 116 to 201 s each on one H200.", "r²SCAN saddle search and single point, in our DFT code, 12 runs (167 atoms): 13 to 19 s each on one H200.", "HSE06 saddle search and single point, in our DFT code, 12 runs (167 atoms): 27 to 45 s each on one H200.", "the molecule O₂ in each method, in our DFT code (2 atoms): 231 s on 8 vCPUs (AMD EPYC).", "r²SCAN saddle search and single point, in our DFT code (167 atoms): 211 s on 8 vCPUs (AMD EPYC).", "single points in HSE06, DD-PBE0, HISS, with the search for lower states, in our DFT code (167 atoms): 42 s on one H100.", "HSE06 saddle search and single point, in our DFT code (167 atoms): 39 s on one H100.", "the whole cell's rough r²SCAN force constants, by finite differences, in our DFT code (167 atoms): 130 s on one H100."]}